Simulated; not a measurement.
{"what": "One Ar atom of 50 eV hits fluorinated monoclinic HfO₂(-111), with 18.3 F per nm², along the normal, as an ion from a plasma would", "aimed_at": "a point 0.1 Å from the middle of the widest gap between the top atoms", "series": "Other records change one of the energy, the projectile, the angle, the aim and the surface.", "method": "Born–Oppenheimer dynamics on r²SCAN forces from plane-wave PAW DFT in VASP, at a cutoff of 400 eV, with the PAW files F_GW_new, Hf_sv_GW, O_GW_new and Ar_GW, the Γ point, Gaussian smearing of 0.08 eV and no dipole correction. Our script moved the atoms by velocity Verlet, with a varying time step. The slab was relaxed in r²SCAN, to forces of 0.04 eV/Å, and starts at rest, with no thermal or zero-point motion. The Ar arrives as a neutral atom with 50 eV far from the surface, and stands for an ion that has been neutralised on its way in. The atoms at the slab's back are on weak springs, with friction and a mass of at least 16 daltons, so that they take up the shock as a deep solid would. Atoms over 4.6 Å to the side of the first contact have a weaker friction, which takes up what would have spread sideways, unless the projectile has touched them or they're off their sites. Spin-polarised states are tried as atoms come loose. They're also tried every 70 steps while a bond is broken. If a trial's state is lower, and the atom or group that gains the moment is loose, that gets the difference back as motion, having been pulled back by too high a state. Otherwise the difference is lost. Whatever comes clear of the slab is taken out of the cell, and its energy is corrected for the rest of its way by calculating it and the slab apart. The run ends 60 fs after the last atom had 1 eV or was on its way out, or at a limit of time or steps. It goes on for up to 510 fs after the hardest collision while a halogen, or a projectile heavier than He, is driven in and most of the energy is potential, since it may then rebound. This one first stopped at 178 fs, and was continued in case a displaced atom had been slow only at its turning point. If a bond has changed, an atom other than H is over 2 Å from its place, or the slab has gained or lost an atom, it's then relaxed with its back held, which is a sudden quench.", "surface": "The slab was cut from the bulk crystal, with 3 trilayers, of which the lowest is held. Some of the top layer's O were each exchanged for two F, at places that were sought with the learned potential PET-MAD and ranked in r²SCAN+rVV10. That layer is an oxyfluoride, with about a quarter of the F below the surface. Its back has the same ending, which is held too. The cell is Hf₃₆O₄₈F₄₈, over 131 Å², and 10.8 Å thick. Here only 45 atoms count as its back, and the rest are free.", "known_errors": "This is one trajectory, and no yield or mean. The first collision changes smoothly with the aim and the energy, but what leaves and what damage stays can change wholly with a shift of a few tenths of an Å, as a real surface's vibrations would bring. The surface is undamaged, where one under a plasma is soon disordered. The electrons stay in their ground state, so an ion's neutralisation energy and any heating of the electrons are left out. Along the part of its path that lies no more than 1 Å outside the slab, Lindhard and Scharff's formula puts the projectile's loss to them at 3.4 eV (7% of its energy), which is only a rough guide for so slow an atom, and ignores the slab's gap, which should lessen it. The usual cells' sizes and frictions were tested with the learned potential NEP89 and a ZBL repulsion, on 780 impacts of Ar at 25 to 75 eV on 13 surfaces, against cells of about 800 to 1,500 atoms, which for the amorphous ones were wider but no deeper. The projectile's fate was the same in 97%, and the energy that it kept differed by a mean 0.4% of the impact's. Where either cell lost an atom off its top, both lost as many in about 70%. The counts of broken bonds differed by 28% of their mean. This sort of impact hasn't been checked against measurements.", "doubts": ["Some of these results are doubtful; see the notes after them."], "depths": "Depths count down from the host's top, which is the highest atom of its own elements in the slab at rest, outside any loose molecule, and are negative above that. Bonds are judged by distance.", "first_atoms_near_the_line_of_flight_in_r²SCAN": [{"atom": "F", "depth_Å": -0.96, "off_the_line_by_Å": 1.73, "bonded_to": "2 Hf", "its_shortest_bond_Å": 2.0, "Bader_charge_e": -0.71}, {"atom": "F", "depth_Å": -0.33, "off_the_line_by_Å": 1.85, "bonded_to": "3 Hf", "its_shortest_bond_Å": 2.05, "Bader_charge_e": -0.75}, {"atom": "Hf", "depth_Å": 0.48, "off_the_line_by_Å": 0.35, "bonded_to": "3 O and 4 F", "its_shortest_bond_Å": 1.96, "Bader_charge_e": 2.69}, {"atom": "O", "depth_Å": 0.09, "off_the_line_by_Å": 1.71, "bonded_to": "3 Hf", "its_shortest_bond_Å": 1.96, "Bader_charge_e": -1.25}], "the_trajectory_in_r²SCAN": {"fs": 534, "steps": 215, "the_projectile's_greatest_depth_Å": -0.78, "its_closest_approaches_Å": {"F": 1.67, "Hf": 1.43, "O": 1.94}, "what_came_clear": [{"what": "Ar", "through": "the top", "clear_after_fs": 74, "kinetic_energy_far_away_eV": 14.2, "degrees_from_the_normal": 21, "turned_by_degrees": 159, "cost_of_the_rest_of_its_way_when_taken_out_eV": 0.02}], "greatest_kinetic_energy_of_one_of_the_slab's_atoms_eV": {"O": {"in_the_trajectory": 1.2, "from_a_head-on_collision_of_two_free_atoms": 40.84}, "Hf": {"in_the_trajectory": 16.96, "from_a_head-on_collision_of_two_free_atoms": 29.89}, "F": {"in_the_trajectory": 8.35, "from_a_head-on_collision_of_two_free_atoms": 43.68}}, "where_the_energy_is_at_the_end_eV": {"the_motion_of_all_that_left": 14.2, "the_motion_of_all_that_stayed": 7.35, "potential_energy": 10.53, "taken_up_by_friction": 19.0, "lost_by_the_total's_error": -1.08}, "some_steps": {"columns": ["fs", "the projectile's depth, Å", "its kinetic energy, eV", "its nearest atom, Å", "the slab's kinetic energy, eV", "the potential energy, eV"], "rows": [[0.8, -3.9, 50.03, "F 3.41", 0.0, -0.03], [5.0, -3.25, 50.01, "F 2.87", 0.0, -0.01], [9.2, -2.6, 49.61, "F 2.39", 0.0, 0.39], [13.4, -1.95, 47.52, "F 2.03", 0.11, 2.37], [17.8, -1.31, 38.26, "Hf 1.83", 0.9, 10.76], [23.1, -0.8, 6.66, "Hf 1.43", 7.38, 36.28], [25.2, -0.78, 9.05, "Hf 1.52", 13.76, 27.25], [31.8, -1.12, 20.69, "F 1.84", 19.76, 9.7], [38.7, -1.58, 15.33, "F 1.71", 21.34, 13.56], [46.1, -2.13, 14.33, "F 2.23", 23.28, 12.57], [61.5, -3.32, 14.29, "F 3.40", 16.71, 18.98], [69.3, -3.93, 14.24, "F 3.87", 16.06, 19.39], [111.7, null, null, null, 13.54, 20.53], [530.7, null, null, null, 7.26, 10.69]]}}, "the_hardest_collision": {"about": "The step with the greatest force on the projectile, before anything had left. Its potential energy counts from the slab at rest and the projectile far away, and is a single point in each method on r²SCAN's structures.", "fs": 23.1, "depth_Å": -0.8, "nearest_atom": "Hf", "distance_Å": 1.43, "r²SCAN_force_eV_per_Å": 123.0, "the_projectile's_kinetic_energy_eV": 6.66, "potential_energy_eV": {"r²SCAN": 36.28, "r²SCAN+rVV10": 36.06, "PBEsol": 35.15, "RPBE": 37.27}, "the_methods'_spread": "2.12 eV, which is 4% of the impact's energy"}, "afterwards": {"about": "The slab was relaxed in r²SCAN to forces of 0.04 eV/Å, which can leave a few tenths of an eV of strain. The lasting energy is that of this slab, and of each atom or group that was taken out, relaxed and at rest, over the untouched slab's and the free projectile's. The other methods' are single points on r²SCAN's structures.", "lasting_energy_eV (negative is downhill)": {"r²SCAN": 2.1, "r²SCAN+rVV10": 2.32, "PBEsol": 1.94, "RPBE": 0.94}, "methods_on_its_sign": "they agree", "starting_places_with_no_like_atom_within_1_Å": "1 Hf, 1 O and 4 F", "the_furthest_moves_of_over_1_Å": ["F from -2.35 0.99 1.19 to -3.85 1.73 -0.02", "F from -4.24 1.45 -0.72 to -4.05 0.53 -2.18", "F from 3.25 -2.68 1.19 to 3.50 -1.91 2.63", "O from 4.76 0.27 -1.43 to 5.54 1.36 -0.79", "Hf from 3.40 -1.53 -0.30 to 3.30 -1.15 0.94", "F from -4.63 -4.27 0.96 to -5.60 -3.46 1.17", "F from 5.38 2.06 0.33 to 4.86 2.99 0.95"]}, "starting_structure": {"about": "36 atoms at and beneath the first contact, relaxed in r²SCAN. All places are in Cartesian Å, with x and y from the aim, and z from the host's top. The line of flight crosses x = y = 0 at z = 0.00.", "cell": [[11.87, 0.0, 0.0], [-4.945, 11.033, 0.0], [0.0, 0.0, 24.8]], "r²SCAN_gap_on_these_k-points_eV": 5.22, "atoms": ["F 1.06 4.06 1.78", "F 0.40 -3.29 1.78", "F -2.35 0.99 1.19", "F 3.25 -2.68 1.19", "F 1.63 -0.59 0.96", "F -1.40 3.60 0.89", "F 4.21 -0.08 0.89", "F -2.06 -3.76 0.89", "F 2.48 2.37 0.64", "F -3.79 -1.31 0.64", "F -0.89 -1.62 0.33", "Hf 0.72 3.54 0.00", "Hf 0.06 -3.81 0.00", "O -0.11 1.71 -0.09", "Hf -2.20 2.15 -0.29", "Hf 3.40 -1.53 -0.30", "Hf 0.31 -0.16 -0.48", "F -4.24 1.45 -0.72", "F 1.37 -2.23 -0.73", "Hf -2.65 -1.68 -0.98", "Hf 3.62 2.00 -0.98", "F 2.30 0.29 -1.08", "O -1.76 0.18 -1.21", "O -1.50 -3.41 -1.43", "O -0.84 3.94 -1.43", "O 1.87 2.79 -1.71", "O -4.40 -0.89 -1.71", "O 0.31 -0.57 -2.42", "O -2.49 2.14 -2.73", "O 3.12 -1.54 -2.73", "O -2.36 -1.59 -3.07", "Hf -1.39 0.37 -3.35", "O -0.10 1.92 -3.54", "O 0.08 -3.02 -3.78", "Hf 1.38 -1.47 -3.97", "O 2.35 0.49 -4.25"]}, "notes_on_the_results": {"doubts": ["The total energy rose by up to 1.08 eV (2% of the impact's energy)."]}, "run_times": ["r²SCAN relaxation in VASP (132 atoms): 1,731 s on 32 vCPUs (AMD EPYC).", "single points of a free atom or molecule in VASP, in several spin states (r²SCAN) (1 atoms): 32 s on 16 vCPUs (AMD EPYC).", "a leg of a r²SCAN trajectory in VASP, 5 runs (133 atoms): 509 to 7,362 s each on 32 vCPUs (AMD EPYC, Intel Xeon).", "r²SCAN relaxation in VASP, after an impact, 2 runs (132 atoms): 4,154 to 5,839 s each on 32 vCPUs (AMD EPYC, Intel Xeon).", "single points in VASP (r²SCAN, r²SCAN+rVV10, PBEsol, RPBE), 3 runs (132 to 133 atoms): 371 to 426 s each on 32 vCPUs (AMD EPYC).", "single points of a free atom or molecule in VASP, in several spin states (r²SCAN, r²SCAN+rVV10, PBEsol, RPBE) (1 atoms): 54 s on 16 vCPUs (AMD EPYC).", "r²SCAN single point in VASP, with Bader's charges by critic2 (132 atoms): 262 s on 32 vCPUs (AMD EPYC)."]}